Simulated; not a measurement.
{"formula": "Pt2CuGe", "space_group": "Cmcm", "property": "plasma frequency and Fermi velocity", "method": {"name": "r²SCAN", "program": "The DFT code and BoltzTraP2 26.3.1", "known_error": "In our tests on 28 metals, its plasma frequencies missed the measured ones by 13% in the median and were mostly too high, most of all in the magnets Fe and FeSn, at 1.7 and 2.6 times the measured."}, "notes": ["BoltzTraP2 interpolated the bands from 1928 irreducible k-points. The sums over the Fermi surface are at 300 K, without spin–orbit coupling. The plasma frequency is Drude's, unscreened. All electrons are taken to have one mean free path λ, which isn't calculated. Correlations that make electrons heavier are left out."], "values": {"plasma_frequency_eV": 6.21, "rms_fermi_velocity_1e5_m_per_s": 8.46, "resistivity_times_mean_free_path_1e-16_ohm_m2": 11.3, "lowest_plasma_frequency_eV": 5.35, "highest_plasma_frequency_eV": 6.67, "resistivity_times_mean_free_path_along_best_axis_1e-16_ohm_m2": 9.67, "resistivity_times_mean_free_path_along_worst_axis_1e-16_ohm_m2": 14.1}, "structure": {"cell": {"a": 3.567, "b": 12.42, "c": 5.471}, "sites": [["Pt", "8f", 0, 0.118, 0.0011], ["Cu", "4c", 0, 0.506, 0.25], ["Ge", "4c", 0, 0.2877, 0.25]], "relaxed_in": "r²SCAN", "starting_structure": "a guess, made by putting other elements into another crystal's structure, and relaxing or resizing it with learned potentials"}, "ground_state": {"method": "r²SCAN", "program": "dft", "energy_above_hull_meV_per_atom": 0, "magnetic_order": "none"}, "notes_on_the_results": {"notes": ["The plasma frequency is 6.67 eV along a, 6.53 along b and 5.35 along c, with a root mean square of 6.21. On their own k-mesh, these sums have 0.31 states per eV and atom at the Fermi level.", "The resistivity times λ is 9.67 × 10⁻¹⁶ Ω m² along a, 11.1 along b and 14.1 along c, with a harmonic mean of 11.3."]}, "run_times": {"this_property": ["r²SCAN single point with band energies (8 atoms, 384 k-points, bands at 122 k-points): 23 s on 4 vCPUs (AMD EPYC).", "r²SCAN single point with band energies, 7 runs (8 atoms, 384 k-points): from 12 s (bands at 285 k-points) to 23 s (bands at 964 k-points) on 16 vCPUs (AMD EPYC), summing to 1.9 min.", "BoltzTraP2, band interpolation and Boltzmann transport, 4 runs (8 atoms, 5 bands): from 11 s (122 irreducible k-points) to 26 s (1,928 irreducible k-points) on 4 vCPUs (AMD EPYC), summing to 61 s.", "Together these used 37 vCPU-minutes."]}}